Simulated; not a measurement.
{"material": "Pnma LaYO₃(001) on Immm K₂PtS₂(011)", "family": "junctions of semiconductors and insulators", "design": {"substrate": "K2PtS2", "film": "LaYO3", "fit": 1}, "method": "One abrupt interface between two stoichiometric slabs in vacuum, at 0 K, with the film strained to the substrate. Indices are on the axes of each space group's standard setting. Each crystal was relaxed beforehand in r²SCAN+rVV10 in VASP. The learned potential PET-MAD ranked its faces and endings, and with D3 chose the arrangement, and but for magnetic metals and some other magnets set the film's thinning and inner displacements and each slab's far face, which DFT holds as they are. r²SCAN+rVV10 in our DFT code (PAW, 480 eV, dipole correction) relaxed up to 6 Å on each side of the interface, and the same atoms of each slab alone, for up to three pairs of endings. The values are those of the pair with the highest work of separation less the cost of its two cuts, which is the potential's less what the bare slabs gain in DFT. Band edges are those of the unstrained bulk crystals in HSE06, plus any spin–orbit shift from r²SCAN in VASP, lined up by the atoms' potentials in each slab's middle, and followed to the interface along any field there.", "check_against_measurements": {"summary": "The valence offsets were compared with published measurements on 103 pairs, whatever face was measured, and the conduction offsets on 40, many of them derived from measured gaps. They were 0.91 and 0.93 eV off (root mean square). Half of the valence offsets were within 0.38 eV, but 19 missed by over 1 eV, and the worst by 3.9 eV. Sorted afterwards, those with a face that is said to be made neutral by a partly filled plane, or with a warning of a field, did no better than predicting no change, and those with a gap of over 6 eV were about 1.2 eV off. The work and the dipole are unchecked. About a fifth of the library was added after this comparison: most of its magnets, ordered alloys and semimetals, every crystal of over 24 atoms, and those with Pr, Nd or a noble gas.", "properties": {"valence offset": {"bar": "missed, with a mean error in a change of 0.92 eV, against a bar of 0.35 and 1.76 for predicting no change", "least_change_taken_as_resolved": "0.95 eV"}, "conduction offset": {"bar": "missed, with a mean error in a change of 0.70 eV, against a bar of 0.35 and 1.42 for predicting no change", "least_change_taken_as_resolved": "0.95 eV"}}}, "known_limit": "Our DFT code often warns that a k-mesh, which is shifted off Γ, lacks the crystal's symmetry. For 107 bulk crystals with that warning, the HSE06 gaps were within 0.1 eV of VASP's. Its effect on the slabs is untested.", "warnings": ["Nothing tests how far the two crystals would react in time, or whether this interface could be grown. Other faces, endings or oxygen contents can give very different values."], "substrate": {"formula": "K2PtS2", "space_group": "Immm", "lattice_lengths_A": [3.61, 7.057, 9.307], "face": "(011)", "cells_in_the_ending": 1, "outer_planes_before_relaxing": "K, S at 0.5 Å, Pt at 1.7 Å, S at 3.0 Å", "on_the_relaxed_bare_face": "each element's outermost atom lies at a depth of 0.0 Å for K, 0.3 Å for S and 1.6 Å for Pt", "hse06_gap_eV": 2.4, "r2scan_rvv10_gap_without_spin_orbit_coupling_eV": 1.49, "spin_orbit_coupling_included": true, "bare_ionisation_energy_eV": 3.67, "bare_electron_affinity_eV": 1.26}, "film": {"formula": "LaYO3", "space_group": "Pnma", "lattice_lengths_A": [6.075, 8.487, 5.868], "face": "(001)", "cells_in_the_ending": 1, "outer_planes_before_relaxing": "O₂, O at 0.4 Å, La₂Y₂ at 1.1 Å, O at 1.9 Å", "on_the_relaxed_bare_face": "each element's outermost atom lies at a depth of 0.0 Å for O, 0.6 Å for La and 0.9 Å for Y", "note": "The lattice lengths are the unstrained crystal's, and the bare levels the strained film's.", "hse06_gap_eV": 6.36, "r2scan_rvv10_gap_without_spin_orbit_coupling_eV": 4.99, "spin_orbit_coupling_included": true, "bare_ionisation_energy_eV": 5.82, "bare_electron_affinity_eV": -0.54}, "fit": "2 cells of LaYO₃(001) on 5 of K₂PtS₂(011), with [100] along [11-1], in 105.4 Å² and 240 atoms; the film is strained by +3.5% and −1.2% in the plane and −0.9% along its normal", "values": {"valence_offset_eV": -1.25, "conduction_offset_eV": 2.7, "work_of_separation_J_per_m2": 0.61, "shortest_distance_across_A": 2.5, "interface_dipole_eV": 0.89, "alignment": "straddling (type I), with the lower conduction edge in K₂PtS₂ and the higher valence edge in K₂PtS₂"}, "standard_errors": {}, "definitions": {"valence_offset_eV": "The film's valence edge less the substrate's.", "conduction_offset_eV": "The film's conduction edge less the substrate's.", "work_of_separation_J_per_m2": "The energy to part the interface into two relaxed slabs, with the film still strained.", "shortest_distance_across_A": "The shortest distance between an atom of the substrate and one of the film.", "interface_dipole_eV": "How far joining raises the film's levels against the substrate's, from where a common vacuum level puts them."}, "search": ["the learned potential PET-MAD, with D3's dispersion, relaxed 32 placings, and has a work of separation of 0.73 J/m² for this one", "K₂PtS₂ ends, before relaxing and in one cell of its face, in K, S at 0.5 Å, Pt at 1.7 Å, S at 3.0 Å", "LaYO₃ ends, before relaxing and in one cell of its face, in O₂, O at 0.4 Å, La₂Y₂ at 1.1 Å, O at 1.9 Å"], "other_endings": [], "bonding": "shortest distance across 2.50 Å (O–K, the film's atom first); contacts within 1.17 times their covalent radii and 0.7 Å of both atoms' shortest: O–K 6.6 per nm² at 2.50–2.88 Å, Y–S 1.9 per nm² at 3.07–3.33 Å, La–S 2.8 per nm² at 3.13–3.56 Å, La–K 0.9 per nm² at 3.29 Å", "structure": {"cell_A": [[1.805, 5.84, 0.0], [-16.246, 5.84, 0.0], [0.0, 0.0, 56.0]], "symbols": "K S Pt S K K S Pt S K K S Pt S K K S Pt S K K S Pt S K K S Pt S K K S Pt S K K S Pt S K K S Pt S K K S Pt S K K S Pt S K K S Pt S K K S Pt S K K S Pt S K K S Pt S K K S Pt S K K S Pt S K K S Pt S K K S Pt S K K S Pt S K O O O La Y Y La O O O O O O La Y Y La O O O O O O La Y Y La O O O O O O La Y Y La O O O O O O La Y Y La O O O O O O La Y Y La O O O O O O La Y Y La O O O O O O La Y Y La O O O O O O La Y Y La O O O O O O La Y Y La O O O O O O La Y Y La O O O O O O La Y Y La O O O O O O La Y Y La O O O O O O La Y Y La O O O", "substrate_atoms": 100, "positions_from_the_learned_potential_A": [[-12.64, 7.13, 7.44], [-10.83, 9.7, 7.8], [-12.64, 10.58, 9.05], [-12.64, 5.67, 10.27], [-10.83, 8.32, 10.8], [-14.44, 5.43, 12.92], [-12.64, 8.06, 13.43], [-10.83, 8.99, 14.65], [-12.64, 9.92, 15.88], [-12.64, 6.71, 16.38], [-10.83, 9.7, 18.55], [-10.83, 6.49, 19.05], [-12.64, 7.42, 20.28], [-10.83, 8.34, 21.5], [-12.64, 10.98, 22.01], [-12.61, 7.98, 24.04], [-12.65, 4.83, 24.66], [-10.84, 5.74, 25.89], [-12.66, 6.07, 27.39], [-11.06, 8.77, 27.29], [-9.03, 7.13, 7.44], [-9.03, 3.86, 7.8], [-10.84, 4.74, 9.05], [-9.03, 5.67, 10.27], [-7.22, 8.32, 10.8], [-10.83, 5.43, 12.92], [-9.03, 8.06, 13.43], [-7.22, 8.99, 14.65], [-10.83, 4.08, 15.88], [-9.03, 6.71, 16.38], [-9.03, 3.86, 18.55], [-7.22, 6.49, 19.05], [-9.03, 7.42, 20.28], [-7.22, 8.34, 21.5], [-10.83, 5.14, 22.01], [-8.97, 8.15, 24.07], [-8.99, 5.02, 24.56], [-7.17, 5.95, 25.8], [-8.97, 6.84, 26.97], [-9.05, 3.72, 27.42], [-5.42, 7.13, 7.44], [-5.42, 3.86, 7.8], [-7.23, 4.74, 9.05], [-5.42, 5.67, 10.27], [-5.42, 2.48, 10.8], [-7.22, 5.43, 12.92], [-5.42, 8.06, 13.43], [-5.42, 3.15, 14.65], [-7.22, 4.08, 15.88], [-5.42, 6.71, 16.38], [-5.42, 3.86, 18.55], [-3.61, 6.49, 19.05], [-5.42, 7.42, 20.28], [-5.42, 2.5, 21.5], [-7.22, 5.14, 22.01], [-5.39, 8.2, 24.12], [-5.34, 5.03, 24.64], [-3.59, 5.86, 25.99], [-5.39, 6.96, 27.05], [-5.45, 3.67, 27.55], [-0.0, 1.29, 7.44], [-14.44, 9.7, 7.8], [-0.01, 4.74, 9.05], [-14.44, 11.51, 10.27], [-14.44, 8.32, 10.8], [-0.0, 5.43, 12.92], [-0.0, 2.22, 13.43], [-14.44, 8.99, 14.65], [-0.0, 4.08, 15.88], [-0.0, 0.87, 16.38], [-14.44, 9.7, 18.55], [-14.44, 6.49, 19.05], [-0.0, 1.58, 20.28], [-14.44, 8.34, 21.5], [-0.0, 5.14, 22.01], [-0.06, 2.11, 24.07], [-14.54, 10.63, 24.72], [-14.47, 5.4, 26.06], [0.02, 0.17, 27.55], [-14.54, 8.62, 27.15], [-1.81, 7.13, 7.44], [-1.81, 3.86, 7.8], [-3.62, 4.74, 9.05], [-1.81, 5.67, 10.27], [-1.81, 2.48, 10.8], [-3.61, 5.43, 12.92], [-3.61, 2.22, 13.43], [-1.81, 3.15, 14.65], [-3.61, 4.08, 15.88], [-1.81, 6.71, 16.38], [-1.81, 3.86, 18.55], [-0.0, 6.49, 19.05], [-3.61, 1.58, 20.28], [-1.81, 2.5, 21.5], [-3.61, 5.14, 22.01], [-3.67, 2.22, 24.14], [-1.8, 4.89, 24.76], [-0.03, 5.53, 26.17], [-1.82, 6.41, 27.49], [-1.97, 3.06, 27.34], [-2.34, 5.82, 48.56], [1.34, 4.44, 48.48], [-5.83, 2.34, 47.98], [-0.85, 4.18, 47.84], [-15.86, 6.31, 47.65], [-3.69, 1.95, 47.67], [-4.72, 5.93, 47.97], [-1.44, 1.82, 47.49], [-3.67, 4.07, 46.7], [-6.47, 5.07, 46.62], [-2.38, 7.1, 45.73], [-5.92, 8.42, 45.69], [-0.6, 4.65, 45.63], [-5.52, 3.19, 45.02], [-14.9, 9.42, 44.89], [-2.75, 5.05, 44.88], [-1.7, 1.07, 44.7], [-4.86, 5.47, 44.13], [-2.7, 3.09, 43.75], [0.18, 2.1, 43.68], [-1.79, 6.01, 43.06], [1.09, 5.01, 43.12], [-5.76, 2.53, 42.71], [-0.8, 4.06, 42.07], [-15.8, 6.53, 41.95], [-3.62, 2.15, 41.95], [-4.63, 6.08, 41.83], [-1.48, 1.78, 41.19], [-3.64, 4.13, 40.84], [-6.52, 5.12, 40.78], [-2.74, 7.05, 40.15], [-5.62, 8.05, 40.21], [-0.57, 4.69, 39.8], [-5.54, 3.16, 39.16], [-14.9, 9.45, 39.04], [-2.72, 5.07, 39.04], [-1.7, 1.14, 38.93], [-4.86, 5.45, 38.28], [-2.7, 3.09, 37.94], [0.18, 2.1, 37.87], [-1.79, 6.01, 37.25], [1.09, 5.01, 37.3], [-5.76, 2.53, 36.9], [-0.8, 4.06, 36.25], [-15.8, 6.53, 36.13], [-3.62, 2.15, 36.14], [-4.63, 6.08, 36.02], [-1.48, 1.78, 35.38], [-3.64, 4.13, 35.03], [-6.52, 5.12, 34.96], [-2.78, 6.98, 34.38], [-5.58, 7.96, 34.44], [-0.58, 4.67, 33.96], [-5.52, 3.16, 33.37], [-14.94, 9.46, 33.21], [-2.72, 5.05, 33.18], [-1.69, 1.11, 33.1], [-4.86, 5.42, 32.42], [-3.1, 2.95, 32.41], [0.47, 1.72, 32.41], [-1.75, 5.97, 31.32], [1.07, 5.12, 31.45], [-5.79, 2.42, 30.79], [-0.56, 4.43, 30.0], [-15.73, 6.84, 30.36], [-3.54, 2.28, 30.42], [-4.66, 5.93, 30.13], [-1.33, 2.23, 30.06], [-3.47, 4.14, 29.36], [-6.8, 5.38, 29.57], [-10.46, 8.74, 48.56], [-6.79, 7.36, 48.48], [-13.95, 5.26, 47.98], [-8.97, 7.1, 47.84], [-7.74, 3.39, 47.65], [-11.81, 4.87, 47.67], [-12.84, 8.85, 47.97], [-9.57, 4.74, 47.49], [-11.79, 6.99, 46.7], [-14.6, 7.99, 46.62], [-10.5, 10.02, 45.73], [-14.04, 11.34, 45.69], [-8.72, 7.57, 45.63], [-13.65, 6.11, 45.02], [-6.77, 6.5, 44.89], [-10.87, 7.97, 44.88], [-9.82, 3.99, 44.7], [-12.99, 8.39, 44.13], [-10.82, 6.01, 43.75], [-7.94, 5.02, 43.68], [-9.91, 8.93, 43.06], [-7.03, 7.93, 43.12], [-13.88, 5.45, 42.71], [-8.92, 6.98, 42.07], [-7.68, 3.61, 41.95], [-11.74, 5.07, 41.95], [-12.76, 9.0, 41.83], [-9.6, 4.7, 41.19], [-11.76, 7.05, 40.84], [-14.64, 8.04, 40.78], [-10.86, 9.97, 40.15], [-13.74, 10.97, 40.21], [-8.69, 7.61, 39.8], [-13.66, 6.08, 39.16], [-6.78, 6.53, 39.04], [-10.84, 7.99, 39.04], [-9.82, 4.06, 38.93], [-12.98, 8.37, 38.28], [-10.82, 6.01, 37.94], [-7.94, 5.02, 37.87], [-9.91, 8.93, 37.25], [-7.03, 7.93, 37.3], [-13.88, 5.45, 36.9], [-8.92, 6.98, 36.25], [-7.68, 3.61, 36.13], [-11.74, 5.07, 36.14], [-12.76, 9.0, 36.02], [-9.6, 4.7, 35.38], [-11.76, 7.05, 35.03], [-14.64, 8.04, 34.96], [-10.91, 9.94, 34.39], [-13.75, 10.93, 34.43], [-8.68, 7.6, 33.98], [-13.7, 6.12, 33.35], [-6.77, 6.51, 33.21], [-10.8, 7.99, 33.23], [-9.96, 4.06, 33.09], [-12.96, 8.43, 32.54], [-11.1, 5.99, 32.3], [-7.78, 4.64, 32.43], [-9.98, 9.14, 31.48], [-7.08, 7.8, 31.38], [-13.9, 5.53, 30.85], [-8.79, 6.93, 30.04], [-7.65, 3.66, 30.58], [-11.69, 5.33, 30.34], [-12.62, 9.01, 30.43], [-9.59, 4.7, 29.93], [-11.14, 7.38, 29.64], [-14.76, 8.67, 29.65]], "relaxed_positions_A": [[-12.64, 7.13, 7.44], [-10.83, 9.7, 7.8], [-12.64, 10.58, 9.05], [-12.64, 5.67, 10.27], [-10.83, 8.32, 10.8], [-14.44, 5.43, 12.92], [-12.64, 8.06, 13.43], [-10.83, 8.99, 14.65], [-12.64, 9.92, 15.88], [-12.64, 6.71, 16.38], [-10.83, 9.7, 18.55], [-10.83, 6.49, 19.05], [-12.64, 7.42, 20.28], [-10.83, 8.34, 21.5], [-12.64, 10.98, 22.01], [-12.62, 7.99, 24.11], [-12.62, 4.83, 24.64], [-10.84, 5.77, 25.89], [-12.68, 6.19, 27.33], [-11.04, 8.84, 27.36], [-9.03, 7.13, 7.44], [-9.03, 3.86, 7.8], [-10.84, 4.74, 9.05], [-9.03, 5.67, 10.27], [-7.22, 8.32, 10.8], [-10.83, 5.43, 12.92], [-9.03, 8.06, 13.43], [-7.22, 8.99, 14.65], [-10.83, 4.08, 15.88], [-9.03, 6.71, 16.38], [-9.03, 3.86, 18.55], [-7.22, 6.49, 19.05], [-9.03, 7.42, 20.28], [-7.22, 8.34, 21.5], [-10.83, 5.14, 22.01], [-8.97, 8.16, 24.11], [-8.99, 5.05, 24.57], [-7.17, 5.97, 25.81], [-8.97, 6.85, 27.01], [-9.03, 3.74, 27.47], [-5.42, 7.13, 7.44], [-5.42, 3.86, 7.8], [-7.23, 4.74, 9.05], [-5.42, 5.67, 10.27], [-5.42, 2.48, 10.8], [-7.22, 5.43, 12.92], [-5.42, 8.06, 13.43], [-5.42, 3.15, 14.65], [-7.22, 4.08, 15.88], [-5.42, 6.71, 16.38], [-5.42, 3.86, 18.55], [-3.61, 6.49, 19.05], [-5.42, 7.42, 20.28], [-5.42, 2.5, 21.5], [-7.22, 5.14, 22.01], [-5.39, 8.22, 24.16], [-5.35, 5.04, 24.61], [-3.58, 5.84, 25.96], [-5.37, 6.95, 27.05], [-5.45, 3.71, 27.62], [-0.0, 1.29, 7.44], [-14.44, 9.7, 7.8], [-0.01, 4.74, 9.05], [-14.44, 11.51, 10.27], [-14.44, 8.32, 10.8], [0.0, 5.43, 12.92], [0.0, 2.22, 13.43], [-14.44, 8.99, 14.65], [0.0, 4.08, 15.88], [0.0, 0.87, 16.38], [-14.44, 9.7, 18.55], [-14.44, 6.49, 19.05], [0.0, 1.58, 20.28], [-14.44, 8.34, 21.5], [0.0, 5.14, 22.01], [-0.06, 2.1, 24.14], [-14.53, 10.62, 24.66], [-14.46, 5.48, 25.98], [0.02, 0.31, 27.43], [-14.54, 8.74, 27.19], [-1.81, 7.13, 7.44], [-1.81, 3.86, 7.8], [-3.62, 4.74, 9.05], [-1.81, 5.67, 10.27], [-1.81, 2.48, 10.8], [-3.61, 5.43, 12.92], [-3.61, 2.22, 13.43], [-1.81, 3.15, 14.65], [-3.61, 4.08, 15.88], [-1.81, 6.71, 16.38], [-1.81, 3.86, 18.55], [0.0, 6.49, 19.05], [-3.61, 1.58, 20.28], [-1.81, 2.5, 21.5], [-3.61, 5.14, 22.01], [-3.67, 2.21, 24.22], [-1.81, 4.85, 24.73], [-0.02, 5.58, 26.08], [-1.8, 6.43, 27.42], [-1.97, 3.11, 27.41], [-2.35, 5.83, 48.61], [1.32, 4.45, 48.52], [-5.85, 2.35, 48.03], [-0.86, 4.19, 47.89], [-15.88, 6.32, 47.7], [-3.7, 1.96, 47.72], [-4.73, 5.94, 48.02], [-1.46, 1.84, 47.54], [-3.68, 4.09, 46.75], [-6.49, 5.08, 46.67], [-2.39, 7.11, 45.78], [-5.93, 8.43, 45.74], [-0.61, 4.66, 45.68], [-5.54, 3.2, 45.07], [-14.91, 9.43, 44.94], [-2.76, 5.06, 44.92], [-1.71, 1.08, 44.75], [-4.88, 5.48, 44.17], [-2.71, 3.1, 43.8], [0.17, 2.11, 43.73], [-1.8, 6.02, 43.11], [1.08, 5.02, 43.17], [-5.77, 2.54, 42.76], [-0.81, 4.07, 42.12], [-15.82, 6.54, 42.0], [-3.63, 2.16, 42.0], [-4.65, 6.09, 41.88], [-1.49, 1.79, 41.24], [-3.65, 4.14, 40.89], [-6.53, 5.13, 40.83], [-2.75, 7.06, 40.2], [-5.63, 8.06, 40.26], [-0.58, 4.71, 39.85], [-5.55, 3.17, 39.21], [-14.91, 9.46, 39.09], [-2.73, 5.08, 39.09], [-1.72, 1.15, 38.97], [-4.87, 5.46, 38.33], [-2.71, 3.1, 37.98], [0.17, 2.11, 37.92], [-1.8, 6.02, 37.3], [1.08, 5.02, 37.35], [-5.77, 2.54, 36.94], [-0.81, 4.07, 36.3], [-15.82, 6.54, 36.18], [-3.63, 2.16, 36.19], [-4.65, 6.09, 36.07], [-1.49, 1.79, 35.42], [-3.65, 4.14, 35.08], [-6.53, 5.13, 35.01], [-2.77, 7.0, 34.41], [-5.62, 8.01, 34.46], [-0.6, 4.67, 33.99], [-5.53, 3.17, 33.43], [-14.95, 9.47, 33.26], [-2.73, 5.07, 33.24], [-1.69, 1.13, 33.16], [-4.88, 5.43, 32.48], [-3.08, 2.99, 32.43], [0.44, 1.76, 32.41], [-1.78, 5.99, 31.38], [1.06, 5.13, 31.49], [-5.8, 2.44, 30.82], [-0.61, 4.42, 30.1], [-15.75, 6.84, 30.39], [-3.56, 2.29, 30.47], [-4.69, 5.94, 30.21], [-1.36, 2.19, 30.06], [-3.47, 4.17, 29.4], [-6.81, 5.35, 29.56], [-10.48, 8.75, 48.61], [-6.8, 7.37, 48.52], [-13.97, 5.27, 48.03], [-8.98, 7.11, 47.89], [-7.76, 3.4, 47.7], [-11.83, 4.88, 47.72], [-12.86, 8.86, 48.02], [-9.58, 4.76, 47.54], [-11.8, 7.01, 46.75], [-14.61, 8.0, 46.67], [-10.51, 10.03, 45.78], [-14.05, 11.35, 45.74], [-8.74, 7.58, 45.68], [-13.66, 6.12, 45.07], [-6.79, 6.51, 44.94], [-10.88, 7.98, 44.92], [-9.83, 4.0, 44.75], [-13.0, 8.4, 44.17], [-10.83, 6.02, 43.8], [-7.95, 5.03, 43.73], [-9.92, 8.94, 43.11], [-7.04, 7.94, 43.17], [-13.9, 5.46, 42.76], [-8.93, 6.99, 42.12], [-7.69, 3.62, 42.0], [-11.76, 5.08, 42.0], [-12.77, 9.01, 41.88], [-9.61, 4.71, 41.24], [-11.77, 7.06, 40.89], [-14.65, 8.05, 40.83], [-10.87, 9.98, 40.2], [-13.75, 10.98, 40.26], [-8.71, 7.63, 39.85], [-13.67, 6.09, 39.21], [-6.79, 6.54, 39.09], [-10.85, 8.0, 39.09], [-9.84, 4.07, 38.97], [-12.99, 8.38, 38.33], [-10.83, 6.02, 37.98], [-7.95, 5.03, 37.92], [-9.92, 8.94, 37.3], [-7.04, 7.94, 37.35], [-13.9, 5.46, 36.94], [-8.93, 6.99, 36.3], [-7.69, 3.62, 36.18], [-11.76, 5.08, 36.19], [-12.77, 9.01, 36.07], [-9.61, 4.71, 35.42], [-11.77, 7.06, 35.08], [-14.65, 8.05, 35.01], [-10.88, 9.97, 34.41], [-13.78, 10.96, 34.45], [-8.7, 7.61, 34.01], [-13.71, 6.14, 33.4], [-6.79, 6.52, 33.26], [-10.8, 8.0, 33.28], [-9.96, 4.08, 33.17], [-12.97, 8.44, 32.6], [-11.05, 6.02, 32.29], [-7.82, 4.7, 32.42], [-10.02, 9.14, 31.51], [-7.06, 7.78, 31.4], [-13.91, 5.54, 30.86], [-8.83, 6.92, 30.13], [-7.68, 3.67, 30.6], [-11.7, 5.32, 30.39], [-12.63, 8.99, 30.48], [-9.62, 4.66, 29.92], [-11.15, 7.37, 29.63], [-14.78, 8.68, 29.68]], "largest_force_eV_per_A": 0.069}, "run_times": ["structure search with the learned potential PET-MAD and D3 (240 atoms): 433 s on 16 vCPUs (AMD EPYC).", "r²SCAN+rVV10 potentials and edges of a bulk crystal in our DFT code, 2 runs (5 to 20 atoms): 8 to 10 s each on 16 vCPUs (AMD EPYC, Intel Xeon).", "HSE06 band edges of a bulk crystal in our DFT code (5 atoms): 16 s on 16 vCPUs (Intel Xeon).", "HSE06 band edges of a bulk crystal in our DFT code (20 atoms): 29 s on 60 vCPUs (AMD EPYC).", "r²SCAN+rVV10 relaxation of a slab in our DFT code (240 atoms): 1,631 s on 60 vCPUs (AMD EPYC).", "r²SCAN+rVV10 single point of a slab in our DFT code (240 atoms): 247 s on 60 vCPUs (AMD EPYC).", "r²SCAN+rVV10 relaxation of a slab in our DFT code, 2 runs (100 to 140 atoms): 181 to 216 s each on 16 vCPUs (AMD EPYC).", "r²SCAN+rVV10 single point of a slab in our DFT code, 2 runs (100 to 140 atoms): 94 to 167 s each on 16 vCPUs (AMD EPYC)."]}